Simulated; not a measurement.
{"series": "added O, on a rearranged form of bare C54-TiSi₂(001)", "what_changes": "the coverage", "about": "These values are gathered from the members' own records, and the series may have further members that aren't given here. A pair of members is compared in the methods that have both. The methods disagree on it if two put it in opposite orders, each by more than any stated margin, and it's otherwise too close to tell if one is within that margin. Signs are counted likewise. A percentage is null where the mean size is within the margin. Agreement between methods doesn't show that they're right.", "quantities": [{"quantity": "the mean energy of 1/2 O₂(g) → O(surface), in eV", "methods_and_checks": ["r²SCAN+rVV10, on the lowest structures that a search on learned potentials and DFT's relaxations found. A mean or a change counts from the starting surface. RPBE and rev-vdW-DF2 are single points on the r²SCAN+rVV10 structures and lattice, and of those only rev-vdW-DF2 has dispersion. The cell keeps the untreated lattice, so a modified layer can be strained. Energies have no zero-point, thermal or spin–orbit terms, and none is a barrier. These values haven't been checked against measurements. The starting surface is a rearranged form, which a search with nothing added found below the surface as it was first made."], "members": [{"member": "0.6 per nm², or 1/8 for each (1×1) cell of the unreconstructed face", "note": "Back bonds broken in the cell: 1. Added atoms that lie beneath a neighbour: 0.", "r²SCAN+rVV10": -4.59, "RPBE": -3.81, "rev-vdW-DF2": -4.39}, {"member": "3.8 per nm², or 3/4 for each (1×1) cell of the unreconstructed face", "note": "Back bonds broken in the cell: 10. Added atoms that lie beneath a neighbour: 0. Atoms other than H, N, O, S and halogens that lie over 1.2 Å from the starting places that they best match: 1 Si (up to 2.0 Å). New bonds among the surface's own atoms: 3 Si–Si.", "r²SCAN+rVV10": -4.25, "RPBE": -3.53, "rev-vdW-DF2": -4.08}, {"member": "5.1 per nm², or 1 for each (1×1) cell of the unreconstructed face", "note": "Back bonds broken in the cell: 12. Added atoms that lie beneath a neighbour: 1. Atoms other than H, N, O, S and halogens that lie over 1.2 Å from the starting places that they best match: 1 Si (up to 1.9 Å). New bonds among the surface's own atoms: 2 Si–Ti and 1 Si–Si.", "r²SCAN+rVV10": -4.23, "RPBE": -3.55, "rev-vdW-DF2": -4.06}, {"member": "7.7 per nm², or 3/2 for each (1×1) cell of the unreconstructed face", "note": "Back bonds broken in the cell: 22. Added atoms that lie beneath a neighbour: 2. Atoms other than H, N, O, S and halogens that lie over 1.2 Å from the starting places that they best match: 3 Si (up to 5.0 Å; 1 lifted by over 1.5 Å, and at most 1.5) and 1 Ti (up to 1.4 Å). New bonds among the surface's own atoms: 5 Si–Ti and 4 Si–Si.", "r²SCAN+rVV10": -4.23, "RPBE": -3.53, "rev-vdW-DF2": -4.06}, {"member": "11.5 per nm², or 9/4 for each (1×1) cell of the unreconstructed face", "note": "Back bonds broken in the cell: 47. Added atoms that lie beneath a neighbour: 6. Atoms other than H, N, O, S and halogens that lie over 1.2 Å from the starting places that they best match: 9 Si (up to 4.0 Å; 2 lifted by over 1.5 Å, and at most 1.8) and 5 Ti (up to 5.8 Å; 3 lifted by over 1.5 Å, and at most 2.0). With so many moved, another matching of the atoms could give far fewer broken and new bonds. New bonds among the surface's own atoms: 3 Ti–Ti, 7 Si–Ti and 12 Si–Si. These changes count from the rearranged start. Of the back bonds of the surface as it was first made it breaks fewer (44), so some may only undo that rearrangement. Its own record lists a doubt.", "r²SCAN+rVV10": -4.21, "RPBE": -3.53, "rev-vdW-DF2": -4.04}, {"member": "15.3 per nm², or 3 for each (1×1) cell of the unreconstructed face", "note": "Back bonds broken in the cell: 56. Added atoms that lie beneath a neighbour: 8. Atoms other than H, N, O, S and halogens that lie over 1.2 Å from the starting places that they best match: 10 Si (up to 3.2 Å; 3 lifted by over 1.5 Å, and at most 2.1) and 6 Ti (up to 4.0 Å; 4 lifted by over 1.5 Å, and at most 2.0). With so many moved, another matching of the atoms could give far fewer broken and new bonds. New bonds among the surface's own atoms: 7 Si–Ti, 3 Ti–Ti and 7 Si–Si. These changes count from the rearranged start. Of the back bonds of the surface as it was first made it breaks fewer (54), so some may only undo that rearrangement.", "r²SCAN+rVV10": -4.32, "RPBE": -3.63, "rev-vdW-DF2": -4.12}, {"member": "23.0 per nm², or 9/2 for each (1×1) cell of the unreconstructed face", "note": "Back bonds broken in the cell: 67. Added atoms that lie beneath a neighbour: 14. Atoms other than H, N, O, S and halogens that lie over 1.2 Å from the starting places that they best match: 12 Si (up to 4.4 Å; 6 lifted by over 1.5 Å, and at most 3.3) and 4 Ti (up to 5.4 Å; 3 lifted by over 1.5 Å, and at most 3.1). With so many moved, another matching of the atoms could give far fewer broken and new bonds. New bonds among the surface's own atoms: 2 Ti–Ti, 4 Si–Ti and 1 Si–Si.", "r²SCAN+rVV10": -4.36, "RPBE": -3.68, "rev-vdW-DF2": -4.16}], "agreement": {"margin": 0.03, "all methods": {"on_each_member's_sign": {"agree": 7, "disagree": 0}, "on_each_pair's_order": {"agree": 15, "disagree": 0, "too_close_to_tell": 6}}, "RPBE against r²SCAN+rVV10": {"on_each_member's_sign": {"agree": 7, "disagree": 0}, "on_each_pair's_order": {"agree": 15, "disagree": 0, "too_close_to_tell": 6}, "mean_difference": 0.704, "mean_absolute_difference_as_percent_of_the_mean_size": 16.3, "mean_absolute_difference_in_changes_between_members_as_percent_of_their_mean_size": 26.8}, "rev-vdW-DF2 against r²SCAN+rVV10": {"on_each_member's_sign": {"agree": 7, "disagree": 0}, "on_each_pair's_order": {"agree": 16, "disagree": 0, "too_close_to_tell": 5}, "mean_difference": 0.183, "mean_absolute_difference_as_percent_of_the_mean_size": 4.2, "mean_absolute_difference_in_changes_between_members_as_percent_of_their_mean_size": 12.1}}}, {"quantity": "the change of the work function, in eV", "methods_and_checks": ["r²SCAN+rVV10, on the lowest structures that a search on learned potentials and DFT's relaxations found. A mean or a change counts from the starting surface. RPBE and rev-vdW-DF2 are single points on the r²SCAN+rVV10 structures and lattice, and of those only rev-vdW-DF2 has dispersion. The cell keeps the untreated lattice, so a modified layer can be strained. Energies have no zero-point, thermal or spin–orbit terms, and none is a barrier. These values haven't been checked against measurements. The starting surface is a rearranged form, which a search with nothing added found below the surface as it was first made. A rebuilt layer's shift of levels depends on the structure that its search ended in, which all the methods share. In 76 such layers a second search moved it by a mean 22% (0.24 eV) in r²SCAN+rVV10, and by up to 2 eV, with a change of sign. It moved 78 plain overlayers' shifts by a mean 4%, and seven of those by 0.05 to 0.5 eV."], "members": [{"member": "0.6 per nm², or 1/8 for each (1×1) cell of the unreconstructed face", "r²SCAN+rVV10": 0.0, "RPBE": 0.01, "rev-vdW-DF2": 0.0}, {"member": "3.8 per nm², or 3/4 for each (1×1) cell of the unreconstructed face", "r²SCAN+rVV10": 0.04, "RPBE": 0.04, "rev-vdW-DF2": 0.06}, {"member": "5.1 per nm², or 1 for each (1×1) cell of the unreconstructed face", "r²SCAN+rVV10": 0.15, "RPBE": 0.15, "rev-vdW-DF2": 0.18}, {"member": "7.7 per nm², or 3/2 for each (1×1) cell of the unreconstructed face", "r²SCAN+rVV10": 0.32, "RPBE": 0.31, "rev-vdW-DF2": 0.35}, {"member": "11.5 per nm², or 9/4 for each (1×1) cell of the unreconstructed face", "note": "Its own record lists a doubt.", "r²SCAN+rVV10": -0.01, "RPBE": 0.0, "rev-vdW-DF2": 0.08}, {"member": "15.3 per nm², or 3 for each (1×1) cell of the unreconstructed face", "r²SCAN+rVV10": 0.21, "RPBE": 0.21, "rev-vdW-DF2": 0.3}, {"member": "23.0 per nm², or 9/2 for each (1×1) cell of the unreconstructed face", "r²SCAN+rVV10": 0.11, "RPBE": 0.14, "rev-vdW-DF2": 0.23}], "agreement": {"margin": 0.03, "all methods": {"on_each_member's_sign": {"agree": 5, "disagree": 0, "too_close_to_tell": 2}, "on_each_pair's_order": {"agree": 17, "disagree": 1, "too_close_to_tell": 3}}, "RPBE against r²SCAN+rVV10": {"on_each_member's_sign": {"agree": 5, "disagree": 0, "too_close_to_tell": 2}, "on_each_pair's_order": {"agree": 18, "disagree": 0, "too_close_to_tell": 3}, "mean_difference": 0.00571, "mean_absolute_difference_as_percent_of_the_mean_size": 7.1, "mean_absolute_difference_in_changes_between_members_as_percent_of_their_mean_size": 9.9}, "rev-vdW-DF2 against r²SCAN+rVV10": {"on_each_member's_sign": {"agree": 5, "disagree": 0, "too_close_to_tell": 2}, "on_each_pair's_order": {"agree": 18, "disagree": 1, "too_close_to_tell": 2}, "mean_difference": 0.0543, "mean_absolute_difference_as_percent_of_the_mean_size": 45.2, "mean_absolute_difference_in_changes_between_members_as_percent_of_their_mean_size": 36.8}}}, {"quantity": "the energy to take off Ti(g), in eV", "methods_and_checks": ["r²SCAN+rVV10. Each value is one local removal from the lowest structure that a search found, with ligands from within 5 Å. What stays behind was only relaxed, so a value is an upper bound, and can jump by several eV between members with the atom that was within reach and how well its hole heals. All the methods share those structures, so their agreement doesn't make such a jump a trend in etching. None has been checked against a measurement. RPBE and rev-vdW-DF2 are single points on the r²SCAN+rVV10 structures and lattice, and of those only rev-vdW-DF2 has dispersion. The cell keeps the untreated lattice, so a modified layer can be strained. Energies have no zero-point, thermal or spin–orbit terms, and none is a barrier."], "members": [{"member": "0.6 per nm², or 1/8 for each (1×1) cell of the unreconstructed face", "note": "Bonds cut: 1 Ti–Ti, 4 Si–Ti and 1 Ti–O.", "r²SCAN+rVV10": 7.21, "RPBE": 6.74, "rev-vdW-DF2": 7.51}, {"member": "3.8 per nm², or 3/4 for each (1×1) cell of the unreconstructed face", "note": "Bonds cut: 1 Ti–Ti, 6 Si–Ti and 1 Ti–O.", "r²SCAN+rVV10": 7.3, "RPBE": 6.88, "rev-vdW-DF2": 7.55}, {"member": "5.1 per nm², or 1 for each (1×1) cell of the unreconstructed face", "note": "Bonds cut: 6 Si–Ti and 1 Ti–O.", "r²SCAN+rVV10": 6.78, "RPBE": 6.44, "rev-vdW-DF2": 7.12}, {"member": "7.7 per nm², or 3/2 for each (1×1) cell of the unreconstructed face", "note": "Bonds cut: 4 Si–Ti, 1 Ti–Ti and 2 Ti–O.", "r²SCAN+rVV10": 6.98, "RPBE": 6.33, "rev-vdW-DF2": 7.28}, {"member": "11.5 per nm², or 9/4 for each (1×1) cell of the unreconstructed face", "note": "Bonds cut: 2 Ti–Ti, 5 Si–Ti and 1 Ti–O. Its own record lists a doubt.", "r²SCAN+rVV10": 6.4, "RPBE": 6.19, "rev-vdW-DF2": 6.85}, {"member": "15.3 per nm², or 3 for each (1×1) cell of the unreconstructed face", "note": "Bonds cut: 1 Ti–Ti, 4 Si–Ti and 2 Ti–O.", "r²SCAN+rVV10": 6.94, "RPBE": 6.45, "rev-vdW-DF2": 7.24}, {"member": "23.0 per nm², or 9/2 for each (1×1) cell of the unreconstructed face", "note": "Bonds cut: 2 Ti–Ti, 3 Si–Ti and 3 Ti–O.", "r²SCAN+rVV10": 7.77, "RPBE": 7.03, "rev-vdW-DF2": 8.05}], "agreement": {"margin": 0.03, "all methods": {"on_each_member's_sign": {"agree": 7, "disagree": 0}, "on_each_pair's_order": {"agree": 18, "disagree": 2, "too_close_to_tell": 1}}, "RPBE against r²SCAN+rVV10": {"on_each_member's_sign": {"agree": 7, "disagree": 0}, "on_each_pair's_order": {"agree": 18, "disagree": 2, "too_close_to_tell": 1}, "mean_difference": -0.474, "mean_absolute_difference_as_percent_of_the_mean_size": 6.7, "mean_absolute_difference_in_changes_between_members_as_percent_of_their_mean_size": 42.1}, "rev-vdW-DF2 against r²SCAN+rVV10": {"on_each_member's_sign": {"agree": 7, "disagree": 0}, "on_each_pair's_order": {"agree": 21, "disagree": 0}, "mean_difference": 0.317, "mean_absolute_difference_as_percent_of_the_mean_size": 4.5, "mean_absolute_difference_in_changes_between_members_as_percent_of_their_mean_size": 13.3}}}, {"quantity": "the energy to take off SiO(g), in eV", "methods_and_checks": ["r²SCAN+rVV10. Each value is one local removal from the lowest structure that a search found, with ligands from within 5 Å. What stays behind was only relaxed, so a value is an upper bound, and can jump by several eV between members with the atom that was within reach and how well its hole heals. All the methods share those structures, so their agreement doesn't make such a jump a trend in etching. None has been checked against a measurement. RPBE and rev-vdW-DF2 are single points on the r²SCAN+rVV10 structures and lattice, and of those only rev-vdW-DF2 has dispersion. The cell keeps the untreated lattice, so a modified layer can be strained. Energies have no zero-point, thermal or spin–orbit terms, and none is a barrier."], "members": [{"member": "0.6 per nm², or 1/8 for each (1×1) cell of the unreconstructed face", "note": "Bonds cut: 2 Si–Ti, 2 Si–Si, 1 Si–O and 2 Ti–O. It had none of its 1 ligand, and took 1 from other atoms.", "r²SCAN+rVV10": 4.4, "RPBE": 3.09, "rev-vdW-DF2": 3.85}, {"member": "3.8 per nm², or 3/4 for each (1×1) cell of the unreconstructed face", "note": "Bonds cut: 2 Si–Ti, 2 Si–Si and 3 Si–O. It had 1 of its 1 ligand already.", "r²SCAN+rVV10": 4.17, "RPBE": 2.63, "rev-vdW-DF2": 3.49}, {"member": "5.1 per nm², or 1 for each (1×1) cell of the unreconstructed face", "note": "Bonds cut: 2 Si–Ti, 2 Si–Si, 1 Si–O and 2 Ti–O. It had none of its 1 ligand, and took 1 from other atoms. Its own record lists a doubt.", "r²SCAN+rVV10": 4.36, "RPBE": 3.2, "rev-vdW-DF2": 3.89}, {"member": "7.7 per nm², or 3/2 for each (1×1) cell of the unreconstructed face", "note": "Bonds cut: 4 Si–Ti, 3 Si–Si, 2 Ti–O and 1 Si–O. It had none of its 1 ligand, and took 1 from other atoms. Its own record lists a doubt.", "r²SCAN+rVV10": 3.98, "RPBE": 2.77, "rev-vdW-DF2": 3.47}, {"member": "11.5 per nm², or 9/4 for each (1×1) cell of the unreconstructed face", "note": "Bonds cut: 1 Si–Ti, 2 Si–Si and 2 Ti–O. It had 1 of its 1 ligand already. Its own record lists a doubt.", "r²SCAN+rVV10": 4.55, "RPBE": 3.33, "rev-vdW-DF2": 4.15}, {"member": "15.3 per nm², or 3 for each (1×1) cell of the unreconstructed face", "note": "Bonds cut: 2 Si–Ti, 3 Si–Si, 1 Ti–O and 1 Si–O. It had none of its 1 ligand, and took 1 from other atoms. Its own record lists a doubt.", "r²SCAN+rVV10": 5.58, "RPBE": 4.11, "rev-vdW-DF2": 4.82}, {"member": "23.0 per nm², or 9/2 for each (1×1) cell of the unreconstructed face", "note": "Bonds cut: 4 Si–O. It had 1 of its 1 ligand already.", "r²SCAN+rVV10": 5.87, "RPBE": 4.15, "rev-vdW-DF2": 5.01}], "agreement": {"margin": 0.03, "all methods": {"on_each_member's_sign": {"agree": 7, "disagree": 0}, "on_each_pair's_order": {"agree": 19, "disagree": 2}}, "RPBE against r²SCAN+rVV10": {"on_each_member's_sign": {"agree": 7, "disagree": 0}, "on_each_pair's_order": {"agree": 19, "disagree": 2}, "mean_difference": -1.38, "mean_absolute_difference_as_percent_of_the_mean_size": 29.3, "mean_absolute_difference_in_changes_between_members_as_percent_of_their_mean_size": 29.8}, "rev-vdW-DF2 against r²SCAN+rVV10": {"on_each_member's_sign": {"agree": 7, "disagree": 0}, "on_each_pair's_order": {"agree": 19, "disagree": 1, "too_close_to_tell": 1}, "mean_difference": -0.604, "mean_absolute_difference_as_percent_of_the_mean_size": 12.9, "mean_absolute_difference_in_changes_between_members_as_percent_of_their_mean_size": 24.5}}}, {"quantity": "the energy to take off TiO₂(g), in eV", "methods_and_checks": ["r²SCAN+rVV10. Each value is one local removal from the lowest structure that a search found, with ligands from within 5 Å. What stays behind was only relaxed, so a value is an upper bound, and can jump by several eV between members with the atom that was within reach and how well its hole heals. All the methods share those structures, so their agreement doesn't make such a jump a trend in etching. None has been checked against a measurement. RPBE and rev-vdW-DF2 are single points on the r²SCAN+rVV10 structures and lattice, and of those only rev-vdW-DF2 has dispersion. The cell keeps the untreated lattice, so a modified layer can be strained. Energies have no zero-point, thermal or spin–orbit terms, and none is a barrier."], "members": [{"member": "3.8 per nm², or 3/4 for each (1×1) cell of the unreconstructed face", "note": "Bonds cut: 1 Ti–Ti, 6 Si–Ti, 3 Si–O and 3 Ti–O. It had 1 of its 2 ligands, and took 1 from other atoms.", "r²SCAN+rVV10": 7.27, "RPBE": 5.03, "rev-vdW-DF2": 6.57}, {"member": "5.1 per nm², or 1 for each (1×1) cell of the unreconstructed face", "note": "Bonds cut: 4 Si–Ti, 3 Ti–O and 2 Si–O. It had 2 of its 2 ligands already.", "r²SCAN+rVV10": 7.59, "RPBE": 5.5, "rev-vdW-DF2": 6.84}, {"member": "7.7 per nm², or 3/2 for each (1×1) cell of the unreconstructed face", "note": "Bonds cut: 6 Si–Ti, 1 Ti–Ti, 2 Ti–O and 3 Si–O. It had 1 of its 2 ligands, and took 1 from other atoms.", "r²SCAN+rVV10": 7.36, "RPBE": 5.21, "rev-vdW-DF2": 6.6}, {"member": "11.5 per nm², or 9/4 for each (1×1) cell of the unreconstructed face", "note": "Bonds cut: 4 Si–Ti, 2 Ti–O and 3 Si–O. It had 2 of its 2 ligands already. Its own record lists a doubt.", "r²SCAN+rVV10": 7.95, "RPBE": 5.61, "rev-vdW-DF2": 7.03}, {"member": "15.3 per nm², or 3 for each (1×1) cell of the unreconstructed face", "note": "Bonds cut: 1 Ti–Ti, 4 Si–Ti, 1 Ti–O and 3 Si–O. It had 2 of its 2 ligands already.", "r²SCAN+rVV10": 8.67, "RPBE": 6.23, "rev-vdW-DF2": 7.58}, {"member": "23.0 per nm², or 9/2 for each (1×1) cell of the unreconstructed face", "note": "Bonds cut: 3 Si–Ti, 3 Ti–O and 2 Si–O. It had 2 of its 2 ligands already.", "r²SCAN+rVV10": 10.13, "RPBE": 7.58, "rev-vdW-DF2": 8.93}], "agreement": {"margin": 0.03, "all methods": {"on_each_member's_sign": {"agree": 6, "disagree": 0}, "on_each_pair's_order": {"agree": 14, "disagree": 0, "too_close_to_tell": 1}}, "RPBE against r²SCAN+rVV10": {"on_each_member's_sign": {"agree": 6, "disagree": 0}, "on_each_pair's_order": {"agree": 15, "disagree": 0}, "mean_difference": -2.3, "mean_absolute_difference_as_percent_of_the_mean_size": 28.2, "mean_absolute_difference_in_changes_between_members_as_percent_of_their_mean_size": 17.6}, "rev-vdW-DF2 against r²SCAN+rVV10": {"on_each_member's_sign": {"agree": 6, "disagree": 0}, "on_each_pair's_order": {"agree": 14, "disagree": 0, "too_close_to_tell": 1}, "mean_difference": -0.903, "mean_absolute_difference_as_percent_of_the_mean_size": 11.1, "mean_absolute_difference_in_changes_between_members_as_percent_of_their_mean_size": 19.8}}}]}